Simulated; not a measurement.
{"material": "amorphous Si₅₃La₄₇ oxynitride with 5% N", "family": "silicate, aluminate and oxynitride glasses", "design": {"Al": 0, "Mg": 0, "Sr": 0, "La": 47, "Y": 0, "Sc": 0, "Ta": 0, "Ti": 0, "nitrogen": 5}, "nominal_atomic_percent": {"Si": 19.47, "La": 17.27, "O": 60.1, "N": 3.16}, "method": "One small cell of this glass, which a learned potential quenched from the melt. r²SCAN in the DFT code relaxed the atoms without spin, in a cell whose volume the potential had set, and HSE06 was run on the result. A gap lies between a cell's highest filled and lowest empty levels at Γ, so tail and defect states count. The formation energy is from the elements' crystals and O₂ and N₂ molecules, with no correction. The quench is many orders of magnitude faster than any real melt's, and the glass has no hydrogen or pores, so a deposited film may be denser or lighter. This composition may crystallise, unmix or lose nitrogen when it is really melted.", "check_against_measurements": "None of these values has been checked against measurements.", "atoms_in_the_cell": {"La": 13, "N": 3, "O": 47, "Si": 16}, "shows_crystalline_order": false, "formation_energy_ev_per_atom": -3.187, "r2scan_gap_ev": 4.177, "hse06_gap_ev": 5.374, "relaxation": {"converged": true, "steps": 11, "energy_change_ev": -0.221, "largest_force_left_ev_per_angstrom": 0.036}, "structure_from_the_learned_potential": {"cubic_cell_side_angstrom": 10.491, "positions_angstrom": {"La": [[5.717, 0.284, 10.184], [6.784, 3.018, 5.538], [8.988, 8.634, 7.724], [7.709, 5.629, 2.382], [2.727, 4.321, 5.522], [7.523, 4.444, 9.168], [9.955, 0.047, 1.007], [2.759, 9.592, 2.604], [2.008, 0.496, 6.975], [1.576, 5.872, 2.243], [1.433, 3.892, 9.243], [4.991, 7.051, 8.46], [7.145, 9.186, 3.774]], "N": [[6.073, 0.472, 5.52], [0.137, 4.357, 5.654], [10.449, 9.812, 5.836]], "O": [[10.122, 7.109, 5.611], [5.753, 5.684, 6.412], [4.976, 9.927, 3.262], [8.21, 3.789, 0.837], [0.177, 7.032, 8.439], [8.104, 5.469, 5.228], [5.262, 5.04, 9.779], [5.15, 5.343, 1.888], [3.555, 5.747, 3.995], [0.612, 2.406, 7.352], [1.946, 3.588, 3.308], [1.819, 8.114, 6.594], [2.477, 5.727, 7.691], [10.063, 2.701, 2.473], [5.97, 2.567, 8.677], [7.654, 6.54, 7.816], [9.152, 1.823, 5.544], [5.974, 7.055, 3.476], [9.913, 5.762, 3.372], [1.236, 8.862, 0.812], [2.962, 4.577, 0.531], [2.636, 7.892, 9.107], [6.163, 8.435, 10.282], [1.338, 8.199, 3.905], [10.129, 2.194, 10.374], [4.546, 2.98, 6.406], [4.914, 8.763, 6.997], [3.531, 9.926, 0.071], [1.249, 10.139, 9.011], [0.207, 4.626, 0.7], [8.711, 9.074, 10.036], [5.149, 2.965, 1.076], [3.161, 2.597, 8.583], [9.268, 0.029, 3.448], [7.861, 6.44, 0.105], [8.032, 8.279, 1.863], [4.541, 0.662, 7.777], [1.555, 1.112, 1.987], [7.459, 7.97, 5.751], [3.55, 7.405, 2.086], [6.944, 10.133, 8.043], [8.547, 3.497, 7.262], [4.979, 2.007, 3.586], [6.947, 3.445, 3.204], [0.856, 1.45, 4.451], [3.284, 0.388, 4.967], [6.767, 1.079, 1.699]], "Si": [[9.979, 0.579, 4.787], [5.708, 10.171, 6.988], [4.558, 4.455, 0.637], [1.082, 2.265, 3.028], [4.568, 6.487, 2.953], [2.163, 9.239, 10.001], [1.682, 7.139, 7.94], [9.773, 5.619, 4.987], [7.673, 8.036, 0.29], [4.779, 0.584, 4.425], [6.051, 2.381, 2.352], [9.903, 3.06, 6.461], [0.701, 8.341, 5.363], [9.746, 3.328, 0.981], [4.589, 2.342, 7.908], [7.161, 6.448, 6.238]]}}, "structure_relaxed_by_dft": {"cubic_cell_side_angstrom": 10.491, "positions_angstrom": {"La": [[5.69, 0.099, 10.232], [6.783, 3.007, 5.672], [8.934, 8.579, 7.749], [7.669, 5.612, 2.412], [2.654, 4.28, 5.424], [7.624, 4.479, 9.159], [9.977, 0.078, 0.972], [2.752, 9.61, 2.689], [2.063, 0.396, 7.031], [1.567, 5.959, 2.183], [1.505, 3.87, 9.274], [4.873, 6.939, 8.395], [7.156, 9.204, 3.817]], "N": [[6.062, 0.49, 5.576], [0.155, 4.399, 5.589], [10.479, 9.848, 5.821]], "O": [[10.09, 7.135, 5.633], [5.732, 5.636, 6.358], [4.993, 9.907, 3.317], [8.203, 3.791, 0.848], [0.134, 6.927, 8.453], [8.097, 5.486, 5.228], [5.345, 5.017, 9.789], [5.176, 5.416, 1.872], [3.5, 5.743, 3.937], [0.806, 2.452, 7.229], [1.92, 3.618, 3.184], [1.759, 8.128, 6.653], [2.48, 5.726, 7.676], [10.051, 2.665, 2.394], [6.132, 2.789, 8.185], [7.589, 6.535, 7.803], [9.213, 1.839, 5.537], [5.945, 7.041, 3.581], [9.893, 5.825, 3.355], [1.212, 8.796, 0.879], [2.994, 4.724, 0.507], [2.568, 7.837, 9.146], [6.159, 8.309, 10.225], [1.36, 8.152, 3.941], [10.11, 2.244, 10.288], [4.305, 2.877, 6.348], [4.899, 8.815, 7.131], [3.504, 9.854, 0.113], [1.218, 10.111, 9.1], [0.219, 4.627, 0.661], [8.673, 9.071, 10.066], [5.116, 3.01, 1.105], [3.373, 2.694, 8.837], [9.284, 0.047, 3.423], [7.963, 6.407, 0.131], [7.908, 8.256, 1.881], [4.592, 0.709, 7.89], [1.555, 1.114, 1.907], [7.415, 7.984, 5.791], [3.565, 7.46, 2.112], [6.994, 10.156, 8.074], [8.71, 3.522, 7.296], [4.919, 1.974, 3.591], [6.907, 3.414, 3.247], [0.895, 1.468, 4.362], [3.281, 0.326, 5.006], [6.689, 1.072, 1.685]], "Si": [[10.023, 0.607, 4.744], [5.734, 10.198, 7.058], [4.587, 4.505, 0.636], [1.08, 2.278, 2.933], [4.562, 6.514, 2.966], [2.128, 9.175, 10.065], [1.624, 7.095, 7.959], [9.757, 5.658, 4.964], [7.668, 7.982, 0.299], [4.777, 0.574, 4.465], [5.998, 2.375, 2.371], [10.005, 3.077, 6.423], [0.688, 8.346, 5.373], [9.742, 3.343, 0.935], [4.61, 2.394, 7.87], [7.12, 6.446, 6.216]]}}, "run_times": ["a learned potential's quench at 7 K/ps in LAMMPS, 4 melts to a run, 4 runs (400 to 403 atoms): 3,907 to 4,088 s each on 4 vCPUs (AMD EPYC).", "a learned potential's quench of 6 small cells in LAMMPS (79 atoms): 261 s on 4 vCPUs (AMD EPYC).", "r²SCAN relaxation, 6 runs (79 to 84 atoms): 38 to 123 s each on 16 vCPUs (AMD EPYC, Intel Xeon).", "r²SCAN single point, 6 runs (79 to 84 atoms): 5 to 15 s each on 16 vCPUs (AMD EPYC, Intel Xeon).", "HSE06 single point, 6 runs (79 to 84 atoms): 15 to 47 s each on 16 vCPUs (AMD EPYC, Intel Xeon)."]}